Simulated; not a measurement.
{"material": "perovskite SrTiO₃ with 2 Na for Sr and 2 Nb for Ti in 8 formula units, with its cations in a quasi-random order, stress-free", "wanted": "its energy against competing phases", "series": ["perovskite SrTiO₃ with 2 Na for Sr and 2 M for Ti in 8 formula units, with its cations in a quasi-random order, stress-free: M changes", "perovskite SrTiO₃ with 2 Na for Sr in 8 formula units, made neutral, with its cations in a quasi-random order, stress-free: what makes it neutral changes", "perovskite SrTiO₃ with 2 M for Sr and 2 Nb for Ti in 8 formula units, with its cations in a quasi-random order, stress-free: M changes", "perovskite SrTiO₃ with n times 1 Na for Sr and 1 Nb for Ti, with its cations in a quasi-random order, stress-free: the share changes", "perovskite ATiO₃ with 2 Na for A and 2 Nb for Ti in 8 formula units, with its cations in a quasi-random order, stress-free: A changes"], "method": "Plane-wave PAW DFT in VASP 6.6.1 (a patched build, r10), at 0 K and without spin, in a neutral periodic cell, Sr₆Na₂Ti₆Nb₂O₂₄. It has a cutoff of 600 eV, mostly the GW potentials, a correction for Pulay stress, and 8 k-points, moved a quarter of a step off Γ. Its cations' order is the one in that cell whose pair correlations are nearest to a random alloy's. The learned potential PET-MAD searched for distortions from 34 shaken starts, and PBEsol relaxed its lowest 3 minima and went on from the lowest. As the cell repeats, its added Na and Nb atoms form endless rows of sites under 4 Å apart. Each functional relaxed the atoms and the lattice itself, and went on downhill wherever a vibration at Γ was unstable, alone or with a strain, whose stiffness was taken from the learned potential. So only distortions with this cell's period were tried. Each other phase has its own search and relaxations, in a cell and on a k-mesh of its own. HSE06's energies are for the r²SCAN+rVV10 structures, as PBEsol's on a fine k-mesh plus the hybrid's change from it on a coarse one.", "definitions": "A formula unit is that of the undoped host, SrTiO₃, with its share of any added or missing atoms. Energies have no zero-point or thermal part, and no surfaces. A cell's framework is the bonds of the cations on Ti's sites, up to 1.3 times each one's mean length. The cell counts as its phase while it keeps most of the ideal framework's bonds, gains few others, and keeps roughly its shape, so it may be tilted, distorted, or rebuilt around a dopant. Coordinations are Hoppe's effective ones. Other compounds of these elements, which weren't tried, may lie lower.", "known_errors": ["These energies have no check against measurements for such oxides.", "In four cases, finer k-meshes moved these energies by up to 1.5 meV per formula unit (6% of that difference), and HSE06's by up to 4 meV (1% of that one).", "A doped cell is one arrangement, and not an average over them. So the arrangement, and the cell's shape, can decide the sign of a change, and of a trend with the share.", "The learned potential slightly favours polar forms. Of the first 135 cells that were searched again from another seed, two ended lower, by 1 and 4 meV per formula unit. "], "a_formula_unit_could_split_into": {"perovskite SrTiO₃": 0.75, "perovskite NaNbO₃": 0.25}, "its energy over the compounds into which it could split, in meV per formula unit": {"r²SCAN+rVV10": 61.9, "PBEsol": 38.2, "LDA": 49.0, "HSE06": 48.3, "methods_agree_on_the_sign": "yes"}, "each_phase_in_r²SCAN+rVV10": {"perovskite": {"space_group": "P1", "a_b_c_A": [3.905, 3.912, 3.903], "volume_per_formula_unit_A3": 59.62, "mean_bond_A_and_coordination": {"Na": [2.707, 10.2], "Sr": [2.701, 10.7], "Ti": [1.945, 5.7], "Nb": [1.973, 5.9]}, "framework's_bonds": {"ideal": 48, "lost": 0, "new": 0}, "largest_shift_from_an_ideal_site_A": 0.41, "HSE06_gap_eV": 3.45}, "perovskite SrTiO₃": {"space_group": "Cc", "a_b_c_A": [3.899, 3.899, 3.894], "volume_per_formula_unit_A3": 59.2, "mean_bond_A_and_coordination": {"Sr": [2.743, 11.7], "Ti": [1.949, 5.9]}, "framework's_bonds": {"ideal": 24, "lost": 0, "new": 0}, "largest_shift_from_an_ideal_site_A": 0.13, "HSE06_gap_eV": 3.49}, "perovskite NaNbO₃": {"space_group": "Cc", "a_b_c_A": [3.897, 3.897, 3.894], "volume_per_formula_unit_A3": 59.13, "mean_bond_A_and_coordination": {"Na": [2.442, 6.3], "Nb": [1.959, 5.4]}, "framework's_bonds": {"ideal": 24, "lost": 0, "new": 0}, "largest_shift_from_an_ideal_site_A": 0.4, "HSE06_gap_eV": 4.3}}, "run_times": ["a search with the learned potential PET-MAD, 3 runs (20 to 40 atoms): 82 to 401 s each on 16 vCPUs (AMD EPYC).", "PBEsol relaxation in VASP, 5 runs (40 atoms): 164 to 1,220 s each on 32 vCPUs (AMD EPYC, Intel Xeon).", "PBEsol forces on displaced atoms in VASP, 13 runs (40 atoms): 1,512 to 2,277 s each on 32 vCPUs (AMD EPYC, Intel Xeon).", "r²SCAN+rVV10 relaxation in VASP, 4 runs (40 atoms): 1,227 to 1,436 s each on 32 vCPUs (AMD EPYC).", "PBEsol permittivity and Born charges by perturbation theory in VASP, 2 runs (40 atoms): 1,963 to 2,215 s each on 32 vCPUs (AMD EPYC, Intel Xeon).", "r²SCAN+rVV10 forces on displaced atoms in VASP, 14 runs (40 atoms): 532 to 2,024 s each on 32 vCPUs (AMD EPYC, Intel Xeon).", "r²SCAN+rVV10 forces on a crystal that slides across the grid in VASP, 6 runs (20 to 40 atoms): 368 to 2,479 s each on 16 vCPUs (AMD EPYC, Intel Xeon).", "r²SCAN+rVV10 relaxation under constant forces in VASP, 9 runs (40 atoms): 743 to 3,526 s each on 32 vCPUs (AMD EPYC, Intel Xeon).", "r²SCAN+rVV10 levels on a fine mesh in VASP (40 atoms): 1,240 s on 32 vCPUs (AMD EPYC).", "PBEsol relaxation under constant forces in VASP, 2 runs (40 atoms): 378 to 1,097 s each on 32 vCPUs (Intel Xeon).", "PBEsol levels on a fine mesh in VASP, 2 runs (40 atoms): 610 to 732 s each on 32 vCPUs (AMD EPYC).", "LDA relaxation in VASP (40 atoms): 717 s on 32 vCPUs (AMD EPYC).", "LDA forces on displaced atoms in VASP, 3 runs (40 atoms): 416 to 1,140 s each on 32 vCPUs (AMD EPYC, Intel Xeon).", "LDA permittivity and Born charges by perturbation theory in VASP (40 atoms): 1,478 s on 32 vCPUs (AMD EPYC).", "LDA relaxation under constant forces in VASP, 3 runs (40 atoms): 227 to 1,257 s each on 32 vCPUs (AMD EPYC).", "LDA levels on a fine mesh in VASP (40 atoms): 400 s on 32 vCPUs (Intel Xeon).", "HSE06 single point in VASP, 3 runs (20 to 40 atoms): 344 to 895 s each on 32 vCPUs (AMD EPYC, Intel Xeon).", "dielectric-dependent hybrid single point in VASP (40 atoms): 890 s on 32 vCPUs (AMD EPYC).", "PBEsol relaxation in VASP, 6 runs (20 atoms): 125 to 316 s each on 16 vCPUs (AMD EPYC).", "PBEsol forces on displaced atoms in VASP, 4 runs (20 atoms): 785 to 1,289 s each on 16 vCPUs (AMD EPYC).", "r²SCAN+rVV10 relaxation in VASP, 4 runs (20 atoms): 293 to 1,272 s each on 16 vCPUs (AMD EPYC).", "PBEsol permittivity and Born charges by perturbation theory in VASP, 2 runs (20 atoms): 672 to 1,308 s each on 16 vCPUs (AMD EPYC).", "r²SCAN+rVV10 forces on displaced atoms in VASP, 7 runs (20 atoms): 474 to 840 s each on 16 vCPUs (AMD EPYC).", "LDA relaxation in VASP, 2 runs (20 atoms): 279 to 856 s each on 16 vCPUs (AMD EPYC).", "LDA forces on displaced atoms in VASP, 3 runs (20 atoms): 135 to 485 s each on 16 vCPUs (AMD EPYC).", "PBEsol levels on a fine mesh in VASP, 2 runs (20 atoms): 176 to 190 s each on 16 vCPUs (AMD EPYC)."]}